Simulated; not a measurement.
{"formula": "AcCm3(PO4)4", "space_group": "Cm", "property": "magnetic ordering temperature, exchange couplings and magnons", "method": {"name": "r²SCAN fit to collinear orders' energies, with a classical Monte Carlo", "program": "The DFT code and UppASD 6.0.2", "known_error": "Our tests had too few crystals with such spins to give its error."}, "notes": ["These values belong to the calculated collinear order, which may well not be the real one, and another order would have others.", "The couplings are from the energies of collinear orders, with the relaxed crystal held. 14 runs were made, in cells of up to 48 atoms. The k-meshes have 16 to 30 points.", "The Curie–Weiss temperature is much rougher than an ordering temperature, and can have the wrong sign where couplings compete.", "With the same couplings, quantum spins S would have mean-field and Curie–Weiss temperatures (S + 1)/S times as large as these classical ones.", "An element's sites are numbered as they come in the structure.", "The remaining notes are on the crystal's structure and ground state.", "Nearly all the compounds of Cm from which the hull is built are copies of like elements' compounds, so a missing competing phase is likelier than usual.", "The gap in r²SCAN is typically 20 to 30% too narrow, by our tests.", "With spin–orbit coupling a gap in r²SCAN is usually too narrow, so it needn't be nearer the real one than the gap without.", "r²SCAN can choose the wrong magnetic order, or give one to a crystal that really has none."], "caution": "The crystal's structure or ground state is in some doubt; see the notes after the results.", "structure": {"cell": {"a": 9.528, "b": 7.164, "c": 9.521, "beta": 97.52}, "sites": [["Ac", "2a", -0.0002, 0, 0.0008], ["Cm", "2a", 0.1241, 0, 0.6231], ["Cm", "2a", 0.4997, 0, 0.5019], ["Cm", "2a", 0.6253, 0, 0.1288], ["P", "2a", 0.2555, 0, 0.2553], ["P", "2a", 0.3773, 0, 0.8709], ["P", "2a", 0.7439, 0, 0.7469], ["P", "2a", 0.8717, 0, 0.3811], ["O", "2a", 0.2167, 0, 0.8778], ["O", "2a", 0.2447, 0, 0.416], ["O", "2a", 0.3855, 0, 0.7102], ["O", "2a", 0.4167, 0, 0.2455], ["O", "2a", 0.7108, 0, 0.3893], ["O", "2a", 0.7318, 0, 0.9073], ["O", "2a", 0.8789, 0, 0.2201], ["O", "2a", 0.9036, 0, 0.7339], ["O", "4b", 0.168, 0.3289, 0.6717], ["O", "4b", 0.1823, 0.1727, 0.1814], ["O", "4b", 0.4496, 0.3301, 0.4552], ["O", "4b", 0.4524, 0.1669, 0.9498]], "relaxed_in": "r²SCAN", "starting_structure": "a guess, made by putting other elements into another crystal's structure, with its cell estimated from like compounds, by learned potentials and a fit to DFT's volumes"}, "values": {"curie_temperature_K": null}, "ground_state": {"method": "r²SCAN", "program": "dft", "energy_above_hull_meV_per_atom": 38, "magnetic_order": "ferrimagnetic", "kind_of_order_is_decided_in_this_method": false}, "notes_on_the_results": {"notes": ["Because of the f moments of Cm, none of the figures below is given as a value.", "They are fitted to E = −Σ J e·e over pairs of unit vectors, so a positive J favours parallel spins. There are 7 couplings, out to 5.9 Å, which take in those of longer bonds. Of the couplings, 1 is too small to tell from none, and taken as none. The fit misses the energies by 0.03 meV per spin, where those energies span 6.9 meV per spin. The spins are Cm1 7.0, Cm2 7.0 and Cm3 7.0 μB, by the orders' net moments. Spin–orbit coupling is left out, and the functional describes the f moments of Cm badly, so what follows may be far from the truth.", "The chief couplings in meV, each with the first atom's number of such neighbours and how their spins lie: Cm2–Cm3 −2.58 (1 at 3.89 Å, opposed), −0.10 (2 at 5.90 Å, opposed), −0.12 (1 at 5.93 Å, opposed); Cm1–Cm2 −2.51 (2 at 3.90 Å, opposed), −2.44 (1 at 3.90 Å, opposed), −0.09 (1 at 5.91 Å, opposed).", "All of one atom's couplings add up to: Cm1 +7.56, Cm2 +10.5, Cm3 +2.89 meV. In such a sum each counts as positive where it favours this order. In the model, parallel spins lie 7.0 meV per spin above this order, with the structure held.", "In the model this order is stable against every small turn, so no spiral, canting or other order lies lower.", "In a classical Monte Carlo (UppASD) it orders at 14 K, against 31 K in mean field. The Curie–Weiss temperature is −27 K for these classical spins. In a ferrimagnet the Curie–Weiss temperature describes only the susceptibility far above the transition, and says little about the transition itself.", "Magnons, by UppASD's linear spin-wave theory without anisotropy: their band is 2.9 meV wide, and the stiffness D of ħω = Dq² is 8.8 meV Å², the geometric mean of three principal values that run from 2.8 to 19. That is an exchange stiffness A of 0.08 pJ/m.", "The remaining notes are on the crystal's structure and ground state.", "The magnetic order is undecided, since the lowest states are too close to rank with confidence."]}, "run_times": {"this_property": ["r²SCAN single point, 4 runs (24 atoms, 30 k-points, spin-polarised): 2.1 to 3.0 min each on 4 vCPUs (Intel Xeon), summing to 11 min.", "r²SCAN single point, 10 runs (48 atoms, spin-polarised): from 24 s (18 k-points) to 2.6 min (16 k-points) on 16 vCPUs, summing to 13 min.", "UppASD, classical Heisenberg Monte Carlo temperature scan with the model's ground state and spin waves (3 spins and 8 couplings per cell, supercells of some thousands of spins): 20 s on 16 vCPUs (AMD EPYC).", "Together these used 4.4 vCPU-hours."]}}